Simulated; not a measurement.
{"material": "I4/mcm Fe₂B(001) on R-3m CdCN₂(01-12)", "family": "metals on semiconductors and insulators", "design": {"substrate": "CdCN2", "film": "Fe2B", "fit": 1}, "method": "One abrupt interface between two stoichiometric slabs in vacuum, at 0 K, with the film strained to the substrate. Indices are on the axes of each space group's standard setting. Each crystal was relaxed beforehand in r²SCAN+rVV10 in VASP. The learned potential PET-MAD ranked its faces and endings, and with D3 chose the arrangement, and but for magnetic metals and some other magnets set the film's thinning and inner displacements and each slab's far face, which DFT holds as they are. r²SCAN+rVV10 in our DFT code (PAW, 480 eV, dipole correction) relaxed up to 6 Å on each side of the interface, and the same atoms of each slab alone, for up to three pairs of endings. The values are those of the pair with the highest work of separation less the cost of its two cuts, which is the potential's less what the bare slabs gain in DFT. Band edges are those of the unstrained bulk crystals in HSE06, plus any spin–orbit shift from r²SCAN in VASP, lined up by the atoms' potentials in each slab's middle, and followed to the interface along any field there.", "check_against_measurements": {"summary": "The barriers were compared with published measurements on 249 pairs, whatever face was measured and with a pair's two barriers related by its measured gap, and were 0.45 eV off for electrons and 0.53 for holes (root mean square), with the largest misses on wide gaps. Their differences between two substrates under one metal beat predicting none, though for electrons only narrowly without the gaps of over 5 eV, but those between two metals on one substrate didn't: they were 0.44 eV off against 0.38, though 70% of those measured at 0.2 eV or more had the right sign. The works were compared with those of 62 pairs, mostly from liquid drops on ceramics or glass and then raised by 28% (the median by which the solid metals' calculated surface energies exceed their liquids' measured surface tensions), and were 0.76 J/m² too high on average, most of all on nitrides, SiC and diamond, and their differences were worse than predicting none (1.04 against 0.54 J/m²). The dipole is unchecked. Where two metals' barriers were calculated to differ by 0.65 eV or more, the measured difference was typically a third of that, so a ranking of metals is the calculation's, and may not hold in real contacts. The 25 electron barriers that were calculated at 0.6 eV or less, with 1.5 eV or more for holes, were 0.5 eV too low on average. About a fifth of the library was added after this comparison: most of its magnets, ordered alloys and semimetals, every crystal of over 24 atoms, and those with Pr, Nd or a noble gas. Eleven electron barriers with those metals, seven of them Cr's, were then 0.77 eV off, or 0.43 without Cr on BN, which was 2.2 eV too low. Three more were stopped unfinished.", "properties": {"electron barrier": {"bar": "missed, with an error in a change of substrate of 0.63 eV, against a bar of 0.40 and 1.31 for predicting no change", "least_change_taken_as_resolved": "0.65 eV"}, "hole barrier": {"bar": "missed, with an error in a change of substrate of 0.80 eV, against a bar of 0.40 and 1.71 for predicting no change", "least_change_taken_as_resolved": "0.8 eV"}}, "failed": {"a barrier's change between two metals on one substrate": "an error of 0.44 eV, against a bar of 0.40 and 0.38 for predicting no change", "work of separation": "an error in a change of 1.04 J/m², against a bar of 0.45 and 0.54 for predicting no change"}}, "known_limit": "Against measurements of liquid metals on crystals with a gap, this method's works of separation did worse than predicting no change. They are those of ideal, clean faces, and can be many times the measured ones, above all on diamond, SiC and nitrides. Our DFT code often warns that a k-mesh, which is shifted off Γ, lacks the crystal's symmetry. For 107 bulk crystals with that warning, the HSE06 gaps were within 0.1 eV of VASP's. Its effect on the slabs is untested.", "warnings": ["Nothing tests how far the two crystals would react in time, or whether this interface could be grown. Other faces, endings or oxygen contents can give very different values."], "caution": "Some of these results are doubtful; see the notes after them.", "substrate": {"formula": "CdCN2", "space_group": "R-3m", "lattice_lengths_A": [3.533, 3.533, 14.586], "face": "(01-12)", "cells_in_the_ending": 1, "outer_planes_before_relaxing": "N, CdC at 0.5 Å, N at 1.0 Å, N at 2.8 Å", "on_the_relaxed_bare_face": "each element's outermost atom lies at a depth of 0.0 Å for N, 0.3 Å for C and 0.4 Å for Cd", "hse06_gap_eV": 3.6, "r2scan_rvv10_gap_without_spin_orbit_coupling_eV": 2.73, "spin_orbit_coupling_included": true, "bare_ionisation_energy_eV": 5.7, "bare_electron_affinity_eV": 2.11}, "film": {"formula": "Fe2B", "space_group": "I4/mcm", "lattice_lengths_A": [5.081, 5.081, 4.226], "face": "(001)", "cells_in_the_ending": 1, "outer_planes_before_relaxing": "B₂, Fe₄ at 1.1 Å, B₂ at 2.1 Å", "on_the_relaxed_bare_face": "each element's outermost atom lies at a depth of 0.0 Å for B and 0.6 Å for Fe", "note": "The lattice lengths are the unstrained crystal's, and the bare levels the strained film's.", "bare_work_function_eV": 5.52}, "fit": "2 cells of Fe₂B(001) on 3 of CdCN₂(01-12), with [010] along [01-1-1], in 55.9 Å² and 156 atoms; the film is strained by +4.3% and +3.8% in the plane and −4.4% along its normal", "values": {"electron_barrier_eV": 1.18, "hole_barrier_eV": 2.42, "work_of_separation_J_per_m2": 1.02, "shortest_distance_across_A": 1.49, "interface_dipole_eV": 2.24}, "standard_errors": {}, "definitions": {"electron_barrier_eV": "The substrate's conduction edge less the Fermi level.", "hole_barrier_eV": "The Fermi level less the substrate's valence edge.", "work_of_separation_J_per_m2": "The energy to part the interface into two relaxed slabs, with the film still strained.", "shortest_distance_across_A": "The shortest distance between an atom of the substrate and one of the film.", "interface_dipole_eV": "How far joining raises the film's levels against the substrate's, from where a common vacuum level puts them."}, "search": ["the learned potential PET-MAD, with D3's dispersion, relaxed 30 placings of 3 pairs of endings, and has a work of separation of 1.54 J/m² for this one", "CdCN₂ ends, before relaxing and in one cell of its face, in N, CdC at 0.5 Å, N at 1.0 Å, N at 2.8 Å", "Fe₂B ends, before relaxing and in one cell of its face, in B₂, Fe₄ at 1.1 Å, B₂ at 2.1 Å", "the potential has no spin, and was given Cr in place of Fe", "in the search, ferromagnetic Fe₂B kept its bulk's structure throughout"], "other_endings": ["in the same DFT with Fe₂B ending in Fe₄, B₂ at 1.1 Å, Fe₄ at 2.1 Å, which ranks 0.20 J/m² behind: electron barrier 1.70 eV, hole barrier 1.89 eV, dipole +0.80 eV and work of separation 1.54 J/m², with a bare work function of 4.61 eV for Fe₂B and Fe–N nearest across (its joined cell's furthest atom, of N, moved 2.20 Å; less sure, for a rearranged joined cell and an unsettled relaxation)", "in the same DFT with Fe₂B ending in B, Fe₄ at 1.1 Å, B₂ at 2.1 Å (the cut goes through a plane of B₂, and leaves it partly filled, with B), which ranks 0.27 J/m² behind: electron barrier 1.32 eV, hole barrier 2.28 eV, dipole +1.79 eV and work of separation 1.09 J/m², with a bare work function of 5.22 eV for Fe₂B and Fe–N nearest across (its joined cell's furthest atom, of N, moved 2.28 Å; less sure, for a rearranged joined cell and the start of a reaction or of mixing)"], "bonding": "shortest distance across 1.49 Å (B–N, the film's atom first); contacts within 1.17 times their covalent radii and 0.7 Å of both atoms' shortest: B–N 5.4 per nm² at 1.49–1.55 Å, Fe–N 3.6 per nm² at 2.05–2.18 Å, B–Cd 1.8 per nm² at 2.33 Å, Fe–Cd 3.6 per nm² at 2.66–2.73 Å", "structure": {"cell_A": [[0.0, 5.273, 0.0], [-10.599, 0.0, 0.0], [0.0, 0.0, 44.8]], "symbols": "N Cd C N N Cd C N N Cd C N N Cd C N N Cd C N N Cd C N N Cd C N N Cd C N N Cd C N N Cd C N N Cd C N N Cd C N N Cd C N N Cd C N N Cd C N N Cd C N N Cd C N N Cd C N N Cd C N N Cd C N N Cd C N Fe Fe Fe Fe B B Fe Fe Fe Fe B B Fe Fe Fe Fe B B Fe Fe Fe Fe B B Fe Fe Fe Fe B B Fe Fe Fe Fe B B Fe Fe Fe Fe B B Fe Fe Fe Fe B B Fe Fe Fe Fe B B Fe Fe Fe Fe B B Fe Fe Fe Fe B B Fe Fe Fe Fe B B", "substrate_atoms": 84, "positions_from_the_learned_potential_A": [[-5.3, 1.88, 7.28], [-7.06, 3.27, 7.68], [-5.3, 0.7, 7.59], [-5.3, 4.78, 7.93], [-3.53, 3.13, 10.03], [-5.3, 4.62, 10.37], [-7.07, 1.98, 10.44], [-7.06, 0.82, 10.85], [-5.3, 4.31, 12.73], [-7.07, 0.54, 13.21], [-5.3, 3.17, 13.21], [-5.3, 2.04, 13.68], [-3.53, 0.22, 15.55], [-5.3, 1.72, 16.03], [-7.07, 4.36, 16.03], [-7.07, 3.22, 16.5], [-5.3, 1.4, 18.37], [-7.07, 2.91, 18.85], [-5.3, 0.27, 18.85], [-5.3, 4.41, 19.33], [-3.5, 2.41, 21.2], [-5.31, 4.11, 21.63], [-7.05, 1.52, 21.76], [-7.02, 0.42, 22.33], [-5.31, 2.85, 23.6], [-7.21, 0.41, 24.62], [-5.82, 2.94, 24.66], [-6.23, 3.16, 25.86], [-1.76, 1.88, 7.28], [-3.53, 3.27, 7.68], [-1.76, 0.7, 7.59], [-1.76, 4.78, 7.93], [-0.0, 3.13, 10.03], [-1.77, 4.62, 10.37], [-3.53, 1.98, 10.44], [-3.53, 0.82, 10.85], [-1.77, 4.31, 12.73], [-3.53, 0.54, 13.21], [-1.77, 3.17, 13.21], [-1.77, 2.04, 13.68], [-0.0, 0.22, 15.55], [-1.77, 1.72, 16.03], [-3.53, 4.36, 16.03], [-3.53, 3.22, 16.5], [-1.77, 1.4, 18.37], [-3.53, 2.91, 18.85], [-1.77, 0.27, 18.85], [-1.77, 4.41, 19.33], [-10.53, 2.62, 21.17], [-1.82, 4.14, 21.58], [-3.55, 1.37, 21.81], [-3.59, 0.27, 22.42], [-1.57, 3.25, 23.64], [-3.85, 0.1, 24.68], [-1.78, 2.73, 24.66], [-1.94, 2.28, 25.85], [-8.83, 1.88, 7.28], [-10.6, 3.27, 7.68], [-8.83, 0.7, 7.59], [-8.83, 4.78, 7.93], [-7.07, 3.13, 10.03], [-8.83, 4.62, 10.37], [-0.0, 1.98, 10.44], [-10.6, 0.82, 10.85], [-8.83, 4.31, 12.73], [0.0, 0.54, 13.21], [-8.83, 3.17, 13.21], [-8.83, 2.04, 13.68], [-7.07, 0.22, 15.55], [-8.83, 1.72, 16.03], [0.0, 4.36, 16.03], [-10.6, 3.22, 16.5], [-8.83, 1.4, 18.37], [0.0, 2.91, 18.85], [-8.83, 0.27, 18.85], [-8.83, 4.41, 19.33], [-7.1, 2.59, 21.19], [-8.82, 4.23, 21.57], [-0.02, 1.54, 21.72], [-0.1, 0.42, 22.26], [-8.76, 4.02, 23.84], [-0.16, 0.26, 24.46], [-9.1, 3.11, 24.54], [-9.45, 2.15, 25.27], [-4.97, 0.95, 37.52], [-1.44, 2.71, 37.52], [-4.09, 3.59, 37.52], [-2.32, 0.08, 37.52], [-5.86, 4.47, 36.51], [-3.21, 1.83, 36.51], [-2.32, 3.59, 35.5], [-4.09, 0.08, 35.5], [-1.44, 0.95, 35.5], [-4.97, 2.71, 35.5], [-3.21, 1.83, 34.49], [-5.86, 4.47, 34.49], [-4.97, 0.95, 33.48], [-1.44, 2.71, 33.48], [-4.09, 3.59, 33.48], [-2.32, 0.08, 33.48], [-0.56, 4.47, 32.47], [-3.21, 1.83, 32.47], [-2.32, 3.59, 31.46], [-4.09, 0.08, 31.46], [-1.44, 0.95, 31.46], [-4.97, 2.71, 31.46], [-3.21, 1.83, 30.45], [-0.56, 4.47, 30.45], [-4.97, 0.95, 29.44], [-1.44, 2.71, 29.44], [-4.09, 3.59, 29.44], [-2.32, 0.08, 29.44], [-0.56, 4.47, 28.43], [-3.21, 1.83, 28.43], [-2.32, 3.59, 27.42], [-4.09, 0.08, 27.42], [-1.44, 0.95, 27.42], [-4.97, 2.71, 27.42], [-3.21, 1.83, 26.41], [-0.56, 4.47, 26.41], [-10.27, 0.95, 37.52], [-6.74, 2.71, 37.52], [-9.39, 3.59, 37.52], [-7.62, 0.08, 37.52], [-0.56, 4.47, 36.51], [-8.51, 1.83, 36.51], [-7.62, 3.59, 35.5], [-9.39, 0.08, 35.5], [-6.74, 0.95, 35.5], [-10.27, 2.71, 35.5], [-8.51, 1.83, 34.49], [-0.56, 4.47, 34.49], [-10.27, 0.95, 33.48], [-6.74, 2.71, 33.48], [-9.39, 3.59, 33.48], [-7.62, 0.08, 33.48], [-5.86, 4.47, 32.47], [-8.51, 1.83, 32.47], [-7.62, 3.59, 31.46], [-9.39, 0.08, 31.46], [-6.74, 0.95, 31.46], [-10.27, 2.71, 31.46], [-8.51, 1.83, 30.45], [-5.86, 4.47, 30.45], [-10.27, 0.95, 29.44], [-6.74, 2.71, 29.44], [-9.39, 3.59, 29.44], [-7.62, 0.08, 29.44], [-5.86, 4.47, 28.43], [-8.51, 1.83, 28.43], [-7.62, 3.59, 27.42], [-9.39, 0.08, 27.42], [-6.74, 0.95, 27.42], [-10.27, 2.71, 27.42], [-8.51, 1.83, 26.41], [-5.86, 4.47, 26.41]], "relaxed_positions_A": [[-5.3, 1.88, 7.28], [-7.06, 3.27, 7.68], [-5.3, 0.7, 7.59], [-5.3, 4.78, 7.93], [-3.53, 3.13, 10.03], [-5.3, 4.62, 10.37], [-7.07, 1.98, 10.44], [-7.06, 0.82, 10.85], [-5.3, 4.31, 12.73], [-7.07, 0.54, 13.21], [-5.3, 3.17, 13.21], [-5.3, 2.04, 13.68], [-3.53, 0.22, 15.55], [-5.3, 1.72, 16.03], [-7.07, 4.36, 16.03], [-7.07, 3.22, 16.5], [-5.3, 1.4, 18.37], [-7.07, 2.91, 18.85], [-5.3, 0.27, 18.85], [-5.3, 4.41, 19.33], [-3.51, 2.46, 21.15], [-5.31, 4.06, 21.67], [-7.07, 1.5, 21.68], [-7.02, 0.39, 22.23], [-5.26, 2.85, 23.62], [-7.1, 0.38, 24.59], [-5.73, 2.97, 24.7], [-6.12, 3.21, 25.88], [-1.76, 1.88, 7.28], [-3.53, 3.27, 7.68], [-1.76, 0.7, 7.59], [-1.76, 4.78, 7.93], [-0.0, 3.13, 10.03], [-1.77, 4.62, 10.37], [-3.53, 1.98, 10.44], [-3.53, 0.82, 10.85], [-1.77, 4.31, 12.73], [-3.53, 0.54, 13.21], [-1.77, 3.17, 13.21], [-1.77, 2.04, 13.68], [0.0, 0.22, 15.55], [-1.77, 1.72, 16.03], [-3.53, 4.36, 16.03], [-3.53, 3.22, 16.5], [-1.77, 1.4, 18.37], [-3.53, 2.91, 18.85], [-1.77, 0.27, 18.85], [-1.77, 4.41, 19.33], [-10.57, 2.66, 21.18], [-1.8, 4.13, 21.62], [-3.56, 1.37, 21.71], [-3.61, 0.27, 22.28], [-1.61, 3.64, 23.78], [-3.81, -0.03, 24.65], [-2.03, 2.77, 24.5], [-2.4, 1.86, 25.26], [-8.83, 1.88, 7.28], [-10.6, 3.27, 7.68], [-8.83, 0.7, 7.59], [-8.83, 4.78, 7.93], [-7.07, 3.13, 10.03], [-8.83, 4.62, 10.37], [-0.0, 1.98, 10.44], [-10.6, 0.82, 10.85], [-8.83, 4.31, 12.73], [0.0, 0.54, 13.21], [-8.83, 3.17, 13.21], [-8.83, 2.04, 13.68], [-7.07, 0.22, 15.55], [-8.83, 1.72, 16.03], [0.0, 4.36, 16.03], [-10.6, 3.22, 16.5], [-8.83, 1.4, 18.37], [0.0, 2.91, 18.85], [-8.83, 0.27, 18.85], [-8.83, 4.41, 19.33], [-7.12, 2.6, 21.16], [-8.86, 4.22, 21.64], [-0.02, 1.56, 21.74], [-0.08, 0.47, 22.29], [-8.8, 4.06, 23.92], [-0.12, 0.06, 24.67], [-8.89, 2.98, 24.43], [-9.0, 1.88, 25.0], [-4.97, 0.96, 37.53], [-1.44, 2.72, 37.53], [-4.09, 3.6, 37.53], [-2.32, 0.09, 37.53], [-5.85, 4.48, 36.52], [-3.2, 1.84, 36.52], [-2.32, 3.6, 35.51], [-4.09, 0.09, 35.51], [-1.44, 0.96, 35.51], [-4.97, 2.72, 35.51], [-3.2, 1.84, 34.5], [-5.85, 4.48, 34.5], [-4.97, 0.96, 33.49], [-1.44, 2.72, 33.49], [-4.09, 3.6, 33.49], [-2.32, 0.09, 33.49], [-0.56, 4.48, 32.48], [-3.2, 1.84, 32.48], [-2.32, 3.6, 31.47], [-4.09, 0.09, 31.47], [-1.44, 0.96, 31.47], [-4.97, 2.72, 31.47], [-3.21, 1.85, 30.46], [-0.56, 4.48, 30.45], [-4.96, 0.97, 29.4], [-1.45, 2.71, 29.44], [-4.07, 3.6, 29.42], [-2.33, 0.11, 29.42], [-0.55, 4.49, 28.55], [-3.18, 1.83, 28.41], [-2.36, 3.68, 27.44], [-4.12, 0.14, 27.29], [-1.4, 0.96, 27.39], [-4.9, 2.67, 27.44], [-3.16, 1.84, 26.55], [-0.55, 4.46, 26.78], [-10.27, 0.96, 37.53], [-6.74, 2.72, 37.53], [-9.39, 3.6, 37.53], [-7.62, 0.09, 37.53], [-0.56, 4.48, 36.52], [-8.5, 1.84, 36.52], [-7.62, 3.6, 35.51], [-9.39, 0.09, 35.51], [-6.74, 0.96, 35.51], [-10.27, 2.72, 35.51], [-8.5, 1.84, 34.5], [-0.56, 4.48, 34.5], [-10.27, 0.96, 33.49], [-6.74, 2.72, 33.49], [-9.39, 3.6, 33.49], [-7.62, 0.09, 33.49], [-5.85, 4.48, 32.48], [-8.5, 1.84, 32.48], [-7.62, 3.6, 31.47], [-9.39, 0.09, 31.47], [-6.74, 0.96, 31.47], [-10.27, 2.72, 31.47], [-8.49, 1.84, 30.45], [-5.85, 4.48, 30.43], [-10.25, 0.98, 29.45], [-6.72, 2.71, 29.4], [-9.36, 3.6, 29.45], [-7.6, 0.08, 29.42], [-5.84, 4.48, 28.4], [-8.51, 1.82, 28.42], [-7.68, 3.55, 27.37], [-9.4, 0.05, 27.42], [-6.89, 0.86, 27.26], [-10.28, 2.72, 27.45], [-8.65, 1.77, 26.51], [-5.83, 4.55, 26.54]], "largest_force_eV_per_A": 0.059}, "notes_on_the_results": {"warnings": ["The joined cell has rearranged, moving an atom of N in CdCN₂ by 2.1 Å, and another search could end elsewhere."]}, "run_times": ["structure search with the learned potential PET-MAD and D3 (156 atoms): 447 s on 16 vCPUs (Intel Xeon).", "r²SCAN+rVV10 potentials and edges of a bulk crystal in our DFT code (4 atoms): 4 s on 16 vCPUs (AMD EPYC).", "HSE06 band edges of a bulk crystal in our DFT code (4 atoms): 6 s on 16 vCPUs (AMD EPYC).", "r²SCAN+rVV10 relaxation of a slab in our DFT code, 11 runs (72 to 156 atoms): 64 to 3,862 s each on 16 vCPUs (AMD EPYC, Intel Xeon).", "r²SCAN+rVV10 single point of a slab in our DFT code, 3 runs (156 atoms): 546 to 663 s each on 60 vCPUs (AMD EPYC, Intel Xeon).", "r²SCAN+rVV10 single point of a slab in our DFT code, 4 runs (72 to 84 atoms): 85 to 169 s each on 16 vCPUs (AMD EPYC)."]}